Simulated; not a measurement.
{"material": "Fm-3m Rh(110) on C2/c SrGeO₃(10-1)", "family": "metals on semiconductors and insulators", "design": {"substrate": "SrGeO3", "film": "Rh", "fit": 1}, "method": "One abrupt interface between two stoichiometric slabs in vacuum, at 0 K, with the film strained to the substrate. Indices are on the axes of each space group's standard setting. Each crystal was relaxed beforehand in r²SCAN+rVV10 in VASP. The learned potential PET-MAD ranked its faces and endings, and with D3 chose the arrangement, and but for magnetic metals and some other magnets set the film's thinning and inner displacements and each slab's far face, which DFT holds as they are. r²SCAN+rVV10 in our DFT code (PAW, 480 eV, dipole correction) relaxed up to 6 Å on each side of the interface, and the same atoms of each slab alone, for up to three pairs of endings. The values are those of the pair with the highest work of separation less the cost of its two cuts, which is the potential's less what the bare slabs gain in DFT. Band edges are those of the unstrained bulk crystals in HSE06, plus any spin–orbit shift from r²SCAN in VASP, lined up by the atoms' potentials in each slab's middle, and followed to the interface along any field there.", "check_against_measurements": {"summary": "The barriers were compared with published measurements on 249 pairs, whatever face was measured and with a pair's two barriers related by its measured gap, and were 0.45 eV off for electrons and 0.53 for holes (root mean square), with the largest misses on wide gaps. Their differences between two substrates under one metal beat predicting none, though for electrons only narrowly without the gaps of over 5 eV, but those between two metals on one substrate didn't: they were 0.44 eV off against 0.38, though 70% of those measured at 0.2 eV or more had the right sign. The works were compared with those of 62 pairs, mostly from liquid drops on ceramics or glass and then raised by 28% (the median by which the solid metals' calculated surface energies exceed their liquids' measured surface tensions), and were 0.76 J/m² too high on average, most of all on nitrides, SiC and diamond, and their differences were worse than predicting none (1.04 against 0.54 J/m²). The dipole is unchecked. Where two metals' barriers were calculated to differ by 0.65 eV or more, the measured difference was typically a third of that, so a ranking of metals is the calculation's, and may not hold in real contacts. The 25 electron barriers that were calculated at 0.6 eV or less, with 1.5 eV or more for holes, were 0.5 eV too low on average. About a fifth of the library was added after this comparison: most of its magnets, ordered alloys and semimetals, every crystal of over 24 atoms, and those with Pr, Nd or a noble gas. Eleven electron barriers with those metals, seven of them Cr's, were then 0.77 eV off, or 0.43 without Cr on BN, which was 2.2 eV too low. Three more were stopped unfinished.", "properties": {"electron barrier": {"bar": "missed, with an error in a change of substrate of 0.63 eV, against a bar of 0.40 and 1.31 for predicting no change", "least_change_taken_as_resolved": "0.65 eV"}, "hole barrier": {"bar": "missed, with an error in a change of substrate of 0.80 eV, against a bar of 0.40 and 1.71 for predicting no change", "least_change_taken_as_resolved": "0.8 eV"}}, "failed": {"a barrier's change between two metals on one substrate": "an error of 0.44 eV, against a bar of 0.40 and 0.38 for predicting no change", "work of separation": "an error in a change of 1.04 J/m², against a bar of 0.45 and 0.54 for predicting no change"}}, "known_limit": "Against measurements of liquid metals on crystals with a gap, this method's works of separation did worse than predicting no change. They are those of ideal, clean faces, and can be many times the measured ones, above all on diamond, SiC and nitrides.", "warnings": ["Only those faces of SrGeO₃ that have small cells were tried, so it may have one of lower energy.", "Nothing tests how far the two crystals would react in time, or whether this interface could be grown. Other faces, endings or oxygen contents can give very different values."], "substrate": {"formula": "SrGeO3", "space_group": "C2/c", "lattice_lengths_A": [12.496, 7.228, 11.258], "face": "(10-1)", "cells_in_the_ending": 1, "outer_planes_before_relaxing": "O₂, Sr₂Ge₂ at 1.3 Å, O₄ at 1.7 Å, O₂ at 1.9 Å", "on_the_relaxed_bare_face": "each element's outermost atom lies at a depth of 0.0 Å for O, 1.1 Å for Sr and 1.3 Å for Ge", "hse06_gap_eV": 5.27, "r2scan_rvv10_gap_without_spin_orbit_coupling_eV": 4.02, "spin_orbit_coupling_included": true, "bare_ionisation_energy_eV": 8.08, "bare_electron_affinity_eV": 2.81}, "film": {"formula": "Rh", "space_group": "Fm-3m", "lattice_lengths_A": [3.795, 3.795, 3.795], "face": "(110)", "cells_in_the_ending": 1, "outer_planes_before_relaxing": "Rh, Rh at 1.3 Å, Rh at 2.7 Å", "note": "The lattice lengths are the unstrained crystal's, and the bare levels the strained film's.", "bare_work_function_eV": 4.58}, "fit": "10 cells of Rh(110) on 1 of SrGeO₃(10-1), with [001] along [010], in 97.3 Å² and 210 atoms; the film is strained by +0.3% and −4.8% in the plane and +2.4% along its normal", "values": {"electron_barrier_eV": 1.32, "hole_barrier_eV": 3.94, "work_of_separation_J_per_m2": 0.88, "shortest_distance_across_A": 2.12, "interface_dipole_eV": 0.45}, "standard_errors": {}, "definitions": {"electron_barrier_eV": "The substrate's conduction edge less the Fermi level.", "hole_barrier_eV": "The Fermi level less the substrate's valence edge.", "work_of_separation_J_per_m2": "The energy to part the interface into two relaxed slabs, with the film still strained.", "shortest_distance_across_A": "The shortest distance between an atom of the substrate and one of the film.", "interface_dipole_eV": "How far joining raises the film's levels against the substrate's, from where a common vacuum level puts them."}, "search": ["the learned potential PET-MAD, with D3's dispersion, relaxed 32 placings, and has a work of separation of 0.89 J/m² for this one", "SrGeO₃ ends, before relaxing and in one cell of its face, in O₂, Sr₂Ge₂ at 1.3 Å, O₄ at 1.7 Å, O₂ at 1.9 Å"], "other_endings": [], "bonding": "shortest distance across 2.12 Å (Rh–O, the film's atom first); contacts within 1.17 times their covalent radii and 0.7 Å of both atoms' shortest: Rh–O 4.1 per nm² at 2.12–2.31 Å, Rh–Ge 1.0 per nm² at 2.71 Å, Rh–Sr 5.1 per nm² at 2.99–3.77 Å", "structure": {"cell_A": [[7.228, 0.0, 0.0], [0.0, 13.456, 0.0], [0.0, 0.0, 46.08]], "symbols": "O O Sr Sr Ge Ge O O O O O O Sr Sr Ge Ge O O O O O O O O Ge Ge Sr Sr O O O O Sr Sr Ge Ge O O O O O O Sr Sr Ge Ge O O O O O O O O Ge Ge Sr Sr O O O O Sr Sr Ge Ge O O O O O O Sr Sr Ge Ge O O O O O O O O Ge Ge Sr Sr O O O O Sr Sr Ge Ge O O O O O O Sr Sr Ge Ge O O O O O O O O Ge Ge Sr Sr O O Rh Rh Rh Rh Rh Rh Rh Rh Rh Rh Rh Rh Rh Rh Rh Rh Rh Rh Rh Rh Rh Rh Rh Rh Rh Rh Rh Rh Rh Rh Rh Rh Rh Rh Rh Rh Rh Rh Rh Rh Rh Rh Rh Rh Rh Rh Rh Rh Rh Rh Rh Rh Rh Rh Rh Rh Rh Rh Rh Rh Rh Rh Rh Rh Rh Rh Rh Rh Rh Rh Rh Rh Rh Rh Rh Rh Rh Rh Rh Rh Rh Rh Rh Rh Rh Rh Rh Rh Rh Rh", "substrate_atoms": 120, "positions_from_the_learned_potential_A": [[2.7, 3.59, 7.06], [0.89, 10.3, 7.06], [1.97, 8.47, 8.21], [1.65, 1.73, 8.21], [3.21, 4.61, 8.3], [0.4, 11.33, 8.3], [5.85, 11.42, 8.6], [4.99, 4.68, 8.59], [6.72, 2.32, 8.83], [4.13, 9.05, 8.82], [2.81, 6.24, 8.7], [0.81, 12.97, 8.69], [5.49, 0.27, 9.75], [5.35, 6.99, 9.75], [4.81, 10.39, 9.63], [6.03, 3.67, 9.62], [1.11, 10.46, 9.77], [2.51, 3.73, 9.77], [0.65, 7.8, 10.37], [2.96, 1.07, 10.37], [4.06, 11.61, 10.58], [6.78, 4.89, 10.58], [5.05, 2.77, 10.86], [5.79, 9.5, 10.86], [0.34, 9.39, 10.98], [3.27, 2.66, 10.98], [1.72, 5.7, 11.24], [1.89, 12.43, 11.24], [6.57, 13.26, 11.81], [4.28, 6.53, 11.81], [0.68, 10.19, 12.46], [2.93, 3.46, 12.46], [5.46, 4.34, 12.96], [5.39, 11.07, 12.96], [6.88, 0.68, 13.26], [3.97, 7.41, 13.26], [2.17, 7.32, 13.41], [1.44, 0.59, 13.41], [3.18, 11.9, 13.6], [0.44, 5.17, 13.6], [6.53, 2.29, 13.75], [4.32, 9.01, 13.75], [1.81, 9.78, 14.56], [1.81, 3.05, 14.56], [1.12, 6.41, 14.56], [2.49, 13.14, 14.56], [4.71, 6.41, 14.56], [6.13, 13.14, 14.56], [4.32, 3.81, 15.37], [6.53, 10.54, 15.37], [0.44, 7.65, 15.52], [3.18, 0.93, 15.52], [1.44, 12.23, 15.71], [2.17, 5.51, 15.71], [3.97, 5.41, 15.86], [6.88, 12.14, 15.86], [5.39, 1.76, 16.16], [5.46, 8.48, 16.16], [2.94, 9.33, 16.7], [0.68, 2.6, 16.7], [4.29, 6.31, 17.3], [6.55, 13.04, 17.3], [1.84, 0.43, 17.83], [1.77, 7.16, 17.83], [3.26, 10.23, 18.13], [0.35, 3.5, 18.13], [5.79, 3.41, 18.28], [5.06, 10.14, 18.28], [6.79, 7.99, 18.47], [4.05, 1.26, 18.47], [2.91, 11.83, 18.62], [0.7, 5.1, 18.62], [5.42, 5.87, 19.43], [5.42, 12.59, 19.43], [4.74, 2.5, 19.43], [6.11, 9.23, 19.43], [1.1, 2.5, 19.43], [2.52, 9.23, 19.43], [0.7, 13.36, 20.24], [2.91, 6.63, 20.24], [4.05, 3.74, 20.4], [6.79, 10.47, 20.4], [5.06, 8.32, 20.59], [5.79, 1.6, 20.59], [0.35, 1.5, 20.74], [3.26, 8.23, 20.74], [1.77, 11.3, 21.03], [1.84, 4.57, 21.03], [6.58, 5.42, 21.55], [4.22, 12.19, 21.55], [0.69, 2.35, 22.2], [2.92, 9.11, 22.18], [5.53, 9.96, 22.66], [5.34, 3.23, 22.67], [6.95, 6.27, 22.99], [3.9, 13.02, 23.01], [2.13, 12.9, 23.28], [1.49, 6.13, 23.17], [3.17, 3.97, 23.53], [0.41, 10.77, 23.57], [6.66, 7.87, 23.54], [4.24, 1.16, 23.58], [1.77, 1.93, 24.32], [1.91, 8.61, 24.29], [1.19, 11.97, 24.52], [2.48, 5.26, 24.42], [4.72, 12.0, 24.23], [6.15, 5.25, 24.24], [4.43, 9.35, 24.92], [6.53, 2.63, 25.02], [0.59, 13.26, 25.5], [3.23, 6.59, 25.18], [1.36, 4.38, 25.52], [2.29, 10.96, 25.52], [4.06, 10.92, 25.51], [6.81, 4.23, 25.56], [5.42, 7.32, 25.75], [5.59, 0.56, 25.76], [4.86, 11.76, 26.82], [6.03, 5.08, 26.87], [4.09, 5.05, 39.02], [5.9, 6.4, 37.76], [4.09, 7.74, 36.38], [5.9, 6.4, 34.98], [4.09, 5.05, 33.66], [5.9, 6.39, 32.33], [4.1, 5.05, 30.91], [5.9, 6.43, 29.56], [4.15, 5.04, 28.22], [0.48, 5.05, 39.02], [2.28, 6.4, 37.76], [0.48, 7.74, 36.38], [2.28, 6.4, 34.98], [0.48, 5.05, 33.66], [2.28, 6.39, 32.31], [0.47, 5.05, 30.93], [2.28, 6.35, 29.53], [0.44, 5.08, 28.26], [4.09, 7.74, 39.02], [5.9, 9.09, 37.76], [4.09, 10.43, 36.38], [5.9, 9.09, 34.98], [4.09, 7.74, 33.66], [5.9, 9.09, 32.33], [4.09, 7.75, 30.95], [5.91, 9.07, 29.51], [4.02, 7.75, 28.34], [0.48, 7.74, 39.02], [2.28, 9.09, 37.76], [0.48, 10.43, 36.38], [2.28, 9.09, 34.98], [0.48, 7.74, 33.66], [2.28, 9.09, 32.32], [0.47, 7.74, 30.94], [2.29, 9.12, 29.58], [0.53, 7.77, 28.27], [4.09, 10.43, 39.02], [5.9, 11.78, 37.76], [4.09, 13.13, 36.38], [5.9, 11.78, 34.98], [4.09, 10.43, 33.66], [5.9, 11.79, 32.32], [4.11, 10.43, 30.95], [5.91, 11.78, 29.56], [4.08, 10.4, 28.27], [0.48, 10.43, 39.02], [2.28, 11.78, 37.76], [0.48, 13.13, 36.38], [2.28, 11.78, 34.98], [0.48, 10.43, 33.66], [2.28, 11.79, 32.31], [0.46, 10.43, 30.92], [2.27, 11.75, 29.6], [0.51, 10.42, 28.25], [4.09, 13.12, 39.02], [5.9, 1.01, 37.76], [4.09, 2.36, 36.38], [5.9, 1.01, 34.98], [4.09, 13.13, 33.66], [5.9, 1.01, 32.31], [4.1, 13.13, 30.93], [5.89, 1.01, 29.47], [4.01, 13.11, 28.29], [0.48, 13.12, 39.02], [2.28, 1.01, 37.76], [0.48, 2.36, 36.38], [2.28, 1.01, 34.98], [0.48, 13.13, 33.66], [2.28, 1.01, 32.31], [0.47, 13.14, 30.85], [2.31, 1.03, 29.55], [0.56, 13.13, 28.21], [4.09, 2.36, 39.02], [5.9, 3.7, 37.76], [4.09, 5.05, 36.38], [5.9, 3.71, 34.98], [4.09, 2.36, 33.66], [5.89, 3.71, 32.32], [4.1, 2.35, 30.92], [5.89, 3.67, 29.56], [4.06, 2.36, 28.24], [0.48, 2.36, 39.02], [2.28, 3.7, 37.76], [0.48, 5.05, 36.38], [2.28, 3.71, 34.98], [0.48, 2.36, 33.66], [2.28, 3.7, 32.3], [0.46, 2.36, 30.91], [2.29, 3.74, 29.51], [0.5, 2.35, 28.26]], "relaxed_positions_A": [[2.7, 3.59, 7.06], [0.89, 10.3, 7.06], [1.97, 8.47, 8.21], [1.65, 1.73, 8.21], [3.21, 4.61, 8.3], [0.4, 11.33, 8.3], [5.85, 11.42, 8.6], [4.99, 4.68, 8.59], [6.72, 2.32, 8.83], [4.13, 9.05, 8.82], [2.81, 6.24, 8.7], [0.81, 12.97, 8.69], [5.49, 0.27, 9.75], [5.35, 6.99, 9.75], [4.81, 10.39, 9.63], [6.03, 3.67, 9.62], [1.11, 10.46, 9.77], [2.51, 3.73, 9.77], [0.65, 7.8, 10.37], [2.96, 1.07, 10.37], [4.06, 11.61, 10.58], [6.78, 4.89, 10.58], [5.05, 2.77, 10.86], [5.79, 9.5, 10.86], [0.34, 9.39, 10.98], [3.27, 2.66, 10.98], [1.72, 5.7, 11.24], [1.89, 12.43, 11.24], [6.57, 13.26, 11.81], [4.28, 6.53, 11.81], [0.68, 10.19, 12.46], [2.93, 3.46, 12.46], [5.46, 4.34, 12.96], [5.39, 11.07, 12.96], [6.88, 0.68, 13.26], [3.97, 7.41, 13.26], [2.17, 7.32, 13.41], [1.44, 0.59, 13.41], [3.18, 11.9, 13.6], [0.44, 5.17, 13.6], [6.53, 2.29, 13.75], [4.32, 9.01, 13.75], [1.81, 9.78, 14.56], [1.81, 3.05, 14.56], [1.12, 6.41, 14.56], [2.49, 13.14, 14.56], [4.71, 6.41, 14.56], [6.13, 13.14, 14.56], [4.32, 3.81, 15.37], [6.53, 10.54, 15.37], [0.44, 7.65, 15.52], [3.18, 0.93, 15.52], [1.44, 12.23, 15.71], [2.17, 5.51, 15.71], [3.97, 5.41, 15.86], [6.88, 12.14, 15.86], [5.39, 1.76, 16.16], [5.46, 8.48, 16.16], [2.94, 9.33, 16.7], [0.68, 2.6, 16.7], [4.29, 6.31, 17.3], [6.55, 13.04, 17.3], [1.84, 0.43, 17.83], [1.77, 7.16, 17.83], [3.26, 10.23, 18.13], [0.35, 3.5, 18.13], [5.79, 3.41, 18.28], [5.06, 10.14, 18.28], [6.79, 7.99, 18.47], [4.05, 1.26, 18.47], [2.91, 11.83, 18.62], [0.7, 5.1, 18.62], [5.42, 5.87, 19.43], [5.42, 12.59, 19.43], [4.74, 2.5, 19.43], [6.11, 9.23, 19.43], [1.1, 2.5, 19.43], [2.52, 9.23, 19.43], [0.7, 13.36, 20.24], [2.91, 6.63, 20.24], [4.05, 3.74, 20.4], [6.79, 10.47, 20.4], [5.06, 8.32, 20.59], [5.79, 1.6, 20.59], [0.35, 1.5, 20.74], [3.26, 8.23, 20.74], [1.77, 11.3, 21.03], [1.84, 4.57, 21.03], [6.59, 5.43, 21.51], [4.21, 12.2, 21.53], [0.7, 2.37, 22.18], [2.91, 9.13, 22.16], [5.52, 9.97, 22.68], [5.34, 3.23, 22.69], [6.95, 6.28, 22.96], [3.89, 13.01, 23.01], [2.12, 12.92, 23.25], [1.5, 6.13, 23.13], [3.17, 3.99, 23.47], [0.41, 10.81, 23.51], [6.66, 7.89, 23.49], [4.26, 1.16, 23.54], [1.79, 1.94, 24.32], [1.91, 8.63, 24.29], [1.18, 11.99, 24.49], [2.49, 5.28, 24.39], [4.68, 11.99, 24.24], [6.16, 5.26, 24.2], [4.41, 9.36, 24.86], [6.55, 2.64, 24.95], [0.58, 13.26, 25.49], [3.25, 6.61, 25.12], [1.37, 4.39, 25.48], [2.26, 10.96, 25.47], [4.04, 10.88, 25.55], [6.82, 4.23, 25.54], [5.43, 7.34, 25.7], [5.58, 0.59, 25.73], [4.86, 11.82, 26.8], [6.02, 5.1, 26.83], [4.1, 5.05, 39.0], [5.9, 6.4, 37.74], [4.09, 7.75, 36.36], [5.9, 6.4, 34.96], [4.09, 5.06, 33.64], [5.9, 6.4, 32.3], [4.1, 5.06, 30.9], [5.9, 6.42, 29.56], [4.16, 5.04, 28.19], [0.48, 5.05, 39.0], [2.29, 6.4, 37.74], [0.48, 7.75, 36.36], [2.29, 6.4, 34.96], [0.48, 5.06, 33.64], [2.29, 6.4, 32.28], [0.48, 5.05, 30.91], [2.28, 6.38, 29.52], [0.44, 5.09, 28.23], [4.1, 7.74, 39.0], [5.9, 9.09, 37.74], [4.09, 10.44, 36.36], [5.9, 9.09, 34.96], [4.09, 7.75, 33.64], [5.9, 9.09, 32.29], [4.1, 7.75, 30.93], [5.92, 9.09, 29.5], [4.04, 7.77, 28.31], [0.48, 7.74, 39.0], [2.29, 9.09, 37.74], [0.48, 10.44, 36.36], [2.29, 9.09, 34.96], [0.48, 7.75, 33.64], [2.29, 9.09, 32.29], [0.47, 7.73, 30.93], [2.29, 9.11, 29.57], [0.52, 7.78, 28.25], [4.1, 10.43, 39.0], [5.9, 11.78, 37.74], [4.09, 13.13, 36.36], [5.9, 11.78, 34.96], [4.09, 10.44, 33.64], [5.91, 11.79, 32.29], [4.1, 10.43, 30.94], [5.91, 11.78, 29.57], [4.08, 10.43, 28.22], [0.48, 10.43, 39.0], [2.29, 11.78, 37.74], [0.48, 13.13, 36.36], [2.29, 11.78, 34.96], [0.48, 10.44, 33.64], [2.28, 11.79, 32.29], [0.47, 10.44, 30.91], [2.28, 11.76, 29.59], [0.51, 10.42, 28.24], [4.1, 13.13, 39.0], [5.9, 1.02, 37.74], [4.09, 2.36, 36.36], [5.9, 1.02, 34.96], [4.09, 13.13, 33.64], [5.91, 1.01, 32.28], [4.1, 13.14, 30.91], [5.9, 1.01, 29.46], [4.02, 13.11, 28.25], [0.48, 13.13, 39.0], [2.29, 1.02, 37.74], [0.48, 2.36, 36.36], [2.29, 1.02, 34.96], [0.48, 13.13, 33.64], [2.28, 1.01, 32.28], [0.47, 13.14, 30.83], [2.31, 1.04, 29.54], [0.55, 13.13, 28.18], [4.1, 2.36, 39.0], [5.9, 3.71, 37.74], [4.09, 5.06, 36.36], [5.9, 3.71, 34.96], [4.09, 2.36, 33.64], [5.9, 3.71, 32.29], [4.1, 2.36, 30.92], [5.89, 3.69, 29.56], [4.07, 2.36, 28.23], [0.48, 2.36, 39.0], [2.29, 3.71, 37.74], [0.48, 5.06, 36.36], [2.29, 3.71, 34.96], [0.48, 2.36, 33.64], [2.29, 3.71, 32.27], [0.47, 2.37, 30.9], [2.29, 3.73, 29.5], [0.5, 2.36, 28.24]], "largest_force_eV_per_A": 0.027}, "run_times": ["structure search with the learned potential PET-MAD and D3 (210 atoms): 574 s on 16 vCPUs (AMD EPYC).", "r²SCAN+rVV10 potentials and edges of a bulk crystal in our DFT code (30 atoms): 19 s on 16 vCPUs (AMD EPYC).", "HSE06 band edges of a bulk crystal in our DFT code (30 atoms): 25 s on 60 vCPUs (Intel Xeon).", "r²SCAN+rVV10 relaxation of a slab in our DFT code, 3 runs (90 to 210 atoms): 50 to 1,056 s each on 16 vCPUs (AMD EPYC, Intel Xeon).", "r²SCAN+rVV10 single point of a slab in our DFT code, 3 runs (90 to 210 atoms): 26 to 1,262 s each on 16 vCPUs (AMD EPYC, Intel Xeon)."]}